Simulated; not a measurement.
{"formula": "BaLaGe2", "space_group": "Cmcm", "property": "plasma frequency and Fermi velocity", "method": {"name": "r²SCAN", "program": "The DFT code and BoltzTraP2 26.3.1", "known_error": "In our tests on 28 metals, its plasma frequencies missed the measured ones by 13% in the median and were mostly too high, most of all in the magnets Fe and FeSn, at 1.7 and 2.6 times the measured."}, "notes": ["BoltzTraP2 interpolated the bands from 644 irreducible k-points. The sums over the Fermi surface are at 300 K, without spin–orbit coupling, averaged over magnetic domains. The plasma frequency is Drude's, unscreened. All electrons are taken to have one mean free path λ, which isn't calculated. Correlations that make electrons heavier are left out.", "These are the figures of the magnetic order that is given, and can change much with that order."], "caution": "The crystal's structure or ground state is in some doubt; see the notes after the results.", "structure": {"cell": {"a": 4.7, "b": 15.158, "c": 6.866}, "sites": [["Ba", "4c", 0, 0.223, 0.25], ["La", "4c", 0, 0.9547, 0.25], ["Ge", "8f", 0, 0.4194, 0.5612]], "relaxed_in": "r²SCAN", "starting_structure": "a guess, made by putting other elements into another crystal's structure, and relaxing or resizing it with learned potentials"}, "values": {"plasma_frequency_eV": 1.56, "rms_fermi_velocity_1e5_m_per_s": 3.5, "resistivity_times_mean_free_path_1e-16_ohm_m2": 76.5, "lowest_plasma_frequency_eV": 1.41, "highest_plasma_frequency_eV": 1.77, "resistivity_times_mean_free_path_along_best_axis_1e-16_ohm_m2": 62.1, "resistivity_times_mean_free_path_along_worst_axis_1e-16_ohm_m2": 86.8}, "ground_state": {"method": "r²SCAN", "program": "dft", "energy_above_hull_meV_per_atom": 1, "magnetic_order": "antiferromagnetic"}, "notes_on_the_results": {"notes": ["The plasma frequency is 1.77 eV along c, 1.47 along b and 1.41 along a, with a root mean square of 1.56. On their own k-mesh, these sums have 0.23 states per eV and atom at the Fermi level.", "The resistivity times λ is 62.1 × 10⁻¹⁶ Ω m² along c, 86.3 along b and 86.8 along a, with a harmonic mean of 76.5.", "The remaining notes are on the crystal's structure and ground state.", "Only some starts reach its moments, and DFT often gives such a metal moments that the real one lacks, so this one's may not be real."]}, "run_times": {"this_property": ["r²SCAN single point with band energies, 5 runs (16 atoms, 192 k-points, spin-polarised): from 89 s (bands at 92 k-points) to 3.7 min (bands at 644 k-points) on 16 vCPUs (AMD EPYC), summing to 14 min.", "BoltzTraP2, band interpolation and Boltzmann transport, 3 runs (16 atoms, 16 bands): from 4 s (92 irreducible k-points) to 7 s (644 irreducible k-points) on 4 vCPUs (AMD EPYC), summing to 16 s.", "Together these used 3.7 vCPU-hours."]}}